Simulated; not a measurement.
{"title": "A molecule breaks one of a surface atom's bonds (the etchant: ClF₃; the proton's relay: none; the surface: Si(100)-(2×1), with one F on each dimer atom; the site: 1; the bond: to *SiF (a dimer bond); the atom's end groups: F; the atom's bonds to the solid: 3)", "sort": "a molecule breaks one of a surface atom's bonds", "series": [{"series": "A molecule breaks one of a surface atom's bonds (the proton's relay: none; the surface: Si(100)-(2×1), with one F on each dimer atom; the site: 1; the bond: to *SiF (a dimer bond); the atom's end groups: F; the atom's bonds to the solid: 3)", "what_changes": "the etchant", "here": "ClF₃"}, {"series": "A molecule breaks one of a surface atom's bonds (the etchant: ClF₃; the proton's relay: none; the surface: Si(100)-(2×1), with one F on each dimer atom; the site: 1; the atom's end groups: F; the atom's bonds to the solid: 3; the kind of bond: one to the solid)", "what_changes": "the bond", "here": "to *SiF (a dimer bond)"}, {"series": "A molecule breaks one of a surface atom's bonds (the etchant: ClF₃; the proton's relay: none; the atom's end groups: F; the atom's bonds to the solid: 3; the kind of bond: one to the solid)", "what_changes": "the surface and its site, and where an atom has unlike bonds the one that breaks", "here": "Si(100)-(2×1), with one F on each dimer atom; site 1; (*Si)₂(*SiF)SiF; bond to *SiF (a dimer bond)"}], "method": "The structures were to be converged with r²SCAN+rVV10 on a slab, in VASP 6.6.1, after any search for them with a learned potential.", "no_result": "The search with the potential found no path. Nor did the potential find a product that holds together.", "run_times": ["search for the step's paths with the learned potential PET-MAD and D3(BJ), 2 runs (84 atoms): 1,267 to 5,623 s each on 16 vCPUs (AMD EPYC, Intel Xeon).", "starts for a second search with the learned potential PET-MAD and D3(BJ), 2 runs (84 atoms): 225 to 451 s each on 8 vCPUs (AMD EPYC).", "searches for saddles and their ends with a learned potential, and not DFT, 2 runs (84 atoms): 67 to 245 s each on one shared H100.", "search for the lowest product with the learned potential PET-MAD and D3(BJ), 2 runs (84 atoms): 281 to 488 s each on 16 vCPUs (AMD EPYC).", "r²SCAN+rVV10 relaxation in VASP, with the learned potential PET-MAD choosing the steps (80 atoms): 458 s on 16 vCPUs (AMD EPYC).", "r²SCAN+rVV10 single point in VASP, after a rough start in RPBE, 6 runs (80 to 84 atoms): 252 to 400 s each on 32 vCPUs (AMD EPYC, Intel Xeon).", "r²SCAN+rVV10 relaxation of a molecule in VASP, with the learned potential PET-MAD choosing the steps (4 atoms): 225 s on 8 vCPUs (Intel Xeon).", "r²SCAN+rVV10 single point of a molecule in VASP, after a rough start in RPBE (4 atoms): 160 s on 8 vCPUs (AMD EPYC).", "r²SCAN+rVV10 relaxation in VASP, with the learned potential PET-MAD choosing the steps, 5 runs (80 to 84 atoms): 399 to 13,871 s each on 32 vCPUs (AMD EPYC).", "r²SCAN+rVV10 search for saddles and their ends in VASP, with the learned potential PET-MAD choosing the steps (84 atoms): 86,522 s on 32 vCPUs (Intel Xeon).", "rev-vdW-DF2 single point of a molecule in VASP, after a rough start in RPBE (4 atoms): 90 s on 8 vCPUs (AMD EPYC).", "RPBE single point of a molecule in VASP, after a rough start in RPBE (4 atoms): 54 s on 8 vCPUs (AMD EPYC).", "HSE06-D3(BJ) single point of a molecule in VASP, after a rough start in RPBE (4 atoms): 32 s on 8 vCPUs (AMD EPYC).", "rev-vdW-DF2 single point in VASP, after a rough start in RPBE, 3 runs (80 to 84 atoms): 244 to 341 s each on 16 vCPUs (AMD EPYC).", "RPBE single point in VASP, after a rough start in RPBE, 3 runs (80 to 84 atoms): 198 to 300 s each on 16 vCPUs (AMD EPYC, Intel Xeon).", "HSE06-D3(BJ) single point in VASP, after a rough start in RPBE, 3 runs (80 to 84 atoms): 784 to 902 s each on 32 vCPUs (AMD EPYC, Intel Xeon).", "r²SCAN+rVV10 force constants by finite differences in VASP, 3 runs (80 to 84 atoms): 2,681 to 5,513 s each on 32 vCPUs (AMD EPYC).", "r²SCAN+rVV10 force constants by finite differences in VASP (4 atoms): 661 s on 8 vCPUs (AMD EPYC).", "search for open lines to the bond with the learned potential PET-MAD and D3(BJ) (84 atoms): 893 s on 16 vCPUs (AMD EPYC)."]}